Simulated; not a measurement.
{"formula": "NaMn2Se3", "space_group": "P-3m1", "property": "magnetic ground state among collinear orders", "method": {"name": "r²SCAN", "program": "dft", "known_error": "On metals of V to Ni other than oxides and halides in our tests, it told rightly whether a magnet has a net moment or is an antiferromagnet in 82 of 96, made strong magnets' net moments 14% too large on average, and gave moments to 13 of 22 that have no magnetic order. Its competing phases and elements may have used any of our builds. Put on one zero, their energies agreed within 0.13 meV per atom in nine of ten, but about one magnetic run in fifty ended in another state."}, "notes": ["The moments are spins alone, and a site's is that within a sphere whose radius is about 0.4 of its atom's shortest bond.", "Plain r²SCAN's moments in the antiferromagnetic metals that we tested were about right where the measured ones are large, but 1 to 2 μB too high where those are about 2 μB or less. Plain r²SCAN also gives moments, small or large, to many metals that have no magnetic order.", "Without a U, r²SCAN can turn an insulating sulfide or selenide with moments into a metal, as r²SCAN did GaV₄S₈ in our tests, though most such metals had no gap in HSE06 either.", "r²SCAN's large moments on Mn made several metals' volumes over 5% too large in our tests."], "caution": "Some of these results are doubtful; see the notes after them.", "values": {"magnetic_order": "antiferromagnetic", "kind_of_order_is_decided_in_this_method": false, "net_moment_μB_per_formula_unit": 0.0, "site_moments_μB": {"Mn": [4.12, -4.12]}, "list_of_orders": [{"order": "the ground state's order (spins opposed in 2/3 of the Mn–Mn pairs at 3.83 Å, 2/3 at 3.94 Å, none at 5.50 Å and 2/3 at 7.02 Å)", "energy_meV_per_magnetic_atom": -3.2}, {"order": "spins opposed in 2/3 of the Mn–Mn pairs at 3.83 Å, 2/3 at 3.94 Å, none at 5.50 Å and 1/3 at 7.02 Å", "energy_meV_per_magnetic_atom": -1.7}, {"order": "parallel spins", "energy_meV_per_magnetic_atom": 0}, {"order": "spins opposed in none of the Mn–Mn pairs at 3.83 Å, none at 3.94 Å, none at 5.50 Å and all at 7.02 Å", "energy_meV_per_magnetic_atom": 3.0}, {"order": "spins opposed in 2/3 of the Mn–Mn pairs at 3.83 Å, 1/3 at 3.94 Å, all at 5.50 Å and 2/3 at 7.02 Å", "energy_meV_per_magnetic_atom": 104}]}, "structure": {"cell": {"a": 3.813, "c": 9.947}, "sites": [["Na", "1a", 0, 0, 0], ["Mn", "2d", "1/3", "2/3", 0.3345], ["Se", "1b", 0, 0, 0.5], ["Se", "2d", "1/3", "2/3", 0.7994]], "relaxed_in": "r²SCAN", "starting_structure": "a guess, made by putting other elements into another crystal's structure, and relaxing or resizing it with learned potentials"}, "ground_state": {"method": "r²SCAN", "program": "dft", "energy_above_hull_meV_per_atom": 0}, "notes_on_the_results": {"notes": ["By their coarse meshes of k-points, the list's energies can be several meV off.", "The magnetic order is undecided, since the lowest states are too close to rank with confidence. One of them has a net moment of 9.0 μB per formula unit, and the values are for another. Spins are opposed in 2/3 of the Mn–Mn pairs at 3.81 Å and in 2/3 at 3.96 Å. The spins form alternating (102) layers, 2.8 Å apart. The pairs that Se bridges at over 140° are Mn–Se–Mn at 5.50 Å (180°), all parallel.", "This is the lowest state found from ten collinear starts. The list's distances and energies, per Mn, are from rougher runs with fewer k-points, on the structure relaxed from parallel spins. With the two compared states relaxed and with the full k-points, this state lies 1.1 meV per Mn below parallel spins. The list leaves out further states, from +61 up.", "In its magnetic order, a distortion strains the crystal by up to 0.7% and shifts atoms by up to 0.02 Å, which is averaged out in the structure that is given. Before that averaging, Mn has 6 Se at 2.55 to 2.76 Å."]}}